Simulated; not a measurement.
{"formula": "AlTa3(PO4)6", "space_group": "R3", "property": "Bader charges", "method": {"name": "r²SCAN, with Bader's analysis of the density", "program": "our DFT code", "known_error": "In our tests on over 100 crystals, our DFT code's and VASP's mean charges of an element differed by 0.01 e in the median, and by about 0.3 e at most, in perchlorates, where our DFT code's match a calculation with all the electrons."}, "notes": ["Sites are numbered by element in the order of the structure's list, and are given only where an element's atoms differ by 0.05 e or more.", "A Bader charge is not an oxidation state: in a salt it's usually smaller, and in an alloy it also counts how the atoms share the space.", "Our own script averages the atoms' charges, and gives any maximum of the density on a bond between two like atoms of a non-metal or metalloid to those atoms.", "The values leave out spin–orbit coupling.", "The remaining notes are on the crystal's structure and ground state.", "In a wide-gap oxide of Ti, V, Nb, Ta, Mo or W, the gap in r²SCAN is typically 0 to 15% below the measured edge of absorption, by our tests."], "structure": {"cell": {"a": 8.584, "c": 22.076}, "sites": [["Al", "3a", 0, 0, 0.0004], ["Ta", "3a", 0, 0, 0.2169], ["Ta", "3a", 0, 0, 0.4994], ["Ta", "3a", 0, 0, 0.7151], ["P", "9b", 0.0045, 0.7272, 0.1042], ["P", "9b", 0.0144, 0.296, 0.6083], ["O", "9b", 0.0183, 0.1975, 0.265], ["O", "9b", 0.0324, 0.2005, 0.5517], ["O", "9b", 0.0357, 0.8303, 0.7633], ["O", "9b", 0.0415, 0.844, 0.0501], ["O", "9b", 0.1641, 0.6927, 0.8294], ["O", "9b", 0.1668, 0.4674, 0.329], ["O", "9b", 0.1645, 0.6966, 0.1156], ["O", "9b", 0.1799, 0.4722, 0.6177]], "relaxed_in": "r²SCAN", "starting_structure": "a guess, made by putting other elements into another crystal's structure, and relaxing or resizing it with learned potentials"}, "values": {"mean_charges_e": {"Al": 2.64, "Ta": 3.18, "P": 3.93, "O": -1.49}, "charges_of_unlike_sites_e": {"O1": -1.44, "O2": -1.47, "O3": -1.44, "O4": -1.6, "O5": -1.47, "O6": -1.47, "O7": -1.45, "O8": -1.59}, "mean_basin_volumes_Å3": {"Al": 3.2, "Ta": 8.8, "P": 2.7, "O": 16.2}}, "ground_state": {"method": "r²SCAN", "program": "our DFT code", "energy_above_hull_meV_per_atom": 0, "magnetic_order": "none"}, "notes_on_the_results": {"notes": ["The basins leave out 7% of the cell, where the density is under 0.001 electrons per bohr³."]}, "run_times": {"this_property": ["Our DFT code, r²SCAN single point with Bader charges (34 atoms, 98 k-points): 23 s on 16 vCPUs (AMD EPYC)."]}}